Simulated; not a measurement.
{"material": "P6₃/mmc Ru(0001) on R-3m RbLuS₂(0001)", "family": "metals on semiconductors and insulators", "design": {"substrate": "RbLuS2", "film": "Ru", "fit": 1}, "method": "One abrupt interface between two stoichiometric slabs in vacuum, at 0 K, with the film strained to the substrate. Indices are on the axes of each space group's standard setting. Each crystal was relaxed beforehand in r²SCAN+rVV10 in VASP. The learned potential PET-MAD ranked its faces and endings, and with D3 chose the arrangement, and but for magnetic metals and some other magnets set the film's thinning and inner displacements and each slab's far face, which DFT holds as they are. r²SCAN+rVV10 in our DFT code (PAW, 480 eV, dipole correction) relaxed up to 6 Å on each side of the interface, and the same atoms of each slab alone, for up to three pairs of endings. The values are those of the pair with the highest work of separation less the cost of its two cuts, which is the potential's less what the bare slabs gain in DFT. Band edges are those of the unstrained bulk crystals in HSE06, plus any spin–orbit shift from r²SCAN in VASP, lined up by the atoms' potentials in each slab's middle, and followed to the interface along any field there.", "check_against_measurements": {"summary": "The barriers were compared with published measurements on 249 pairs, whatever face was measured and with a pair's two barriers related by its measured gap, and were 0.45 eV off for electrons and 0.53 for holes (root mean square), with the largest misses on wide gaps. Their differences between two substrates under one metal beat predicting none, though for electrons only narrowly without the gaps of over 5 eV, but those between two metals on one substrate didn't: they were 0.44 eV off against 0.38, though 70% of those measured at 0.2 eV or more had the right sign. The works were compared with those of 62 pairs, mostly from liquid drops on ceramics or glass and then raised by 28% (the median by which the solid metals' calculated surface energies exceed their liquids' measured surface tensions), and were 0.76 J/m² too high on average, most of all on nitrides, SiC and diamond, and their differences were worse than predicting none (1.04 against 0.54 J/m²). The dipole is unchecked. Where two metals' barriers were calculated to differ by 0.65 eV or more, the measured difference was typically a third of that, so a ranking of metals is the calculation's, and may not hold in real contacts. The 25 electron barriers that were calculated at 0.6 eV or less, with 1.5 eV or more for holes, were 0.5 eV too low on average. About a fifth of the library was added after this comparison: most of its magnets, ordered alloys and semimetals, every crystal of over 24 atoms, and those with Pr, Nd or a noble gas. Eleven electron barriers with those metals, seven of them Cr's, were then 0.77 eV off, or 0.43 without Cr on BN, which was 2.2 eV too low. Three more were stopped unfinished.", "properties": {"electron barrier": {"bar": "missed, with an error in a change of substrate of 0.63 eV, against a bar of 0.40 and 1.31 for predicting no change", "least_change_taken_as_resolved": "0.65 eV"}, "hole barrier": {"bar": "missed, with an error in a change of substrate of 0.80 eV, against a bar of 0.40 and 1.71 for predicting no change", "least_change_taken_as_resolved": "0.8 eV"}}, "failed": {"a barrier's change between two metals on one substrate": "an error of 0.44 eV, against a bar of 0.40 and 0.38 for predicting no change", "work of separation": "an error in a change of 1.04 J/m², against a bar of 0.45 and 0.54 for predicting no change"}}, "known_limit": "Against measurements of liquid metals on crystals with a gap, this method's works of separation did worse than predicting no change. They are those of ideal, clean faces, and can be many times the measured ones, above all on diamond, SiC and nitrides. Where our DFT code holds a lanthanide's 4f shell in the core, it uses pslibrary's PAW files with an added f projector. That projector was set by agreement with VASP, so a repeat in VASP isn't wholly independent.", "warnings": ["The 4f electrons of Lu are held in the core, as for a trivalent atom, by pslibrary's PAW files with an added f projector that was set by agreement with VASP.", "Nothing tests how far the two crystals would react in time, or whether this interface could be grown. Other faces, endings or oxygen contents can give very different values."], "caution": "Some of these results are doubtful; see the notes after them.", "substrate": {"formula": "RbLuS2", "space_group": "R-3m", "lattice_lengths_A": [3.949, 3.949, 22.801], "face": "(0001)", "cells_in_the_ending": 2, "outer_planes_before_relaxing": "Rb, S₂ at 2.4 Å", "on_the_relaxed_bare_face": "each element's outermost atom lies at a depth of 0.0 Å for Rb, 2.0 Å for S and 3.5 Å for Lu", "hse06_gap_eV": 3.23, "r2scan_rvv10_gap_without_spin_orbit_coupling_eV": 2.69, "spin_orbit_coupling_included": true, "bare_ionisation_energy_eV": 1.85, "bare_electron_affinity_eV": -1.38}, "film": {"formula": "Ru", "space_group": "P6_3/mmc", "lattice_lengths_A": [2.699, 2.699, 4.267], "face": "(0001)", "cells_in_the_ending": 1, "outer_planes_before_relaxing": "Ru, Ru at 2.1 Å", "note": "The lattice lengths are the unstrained crystal's, and the bare levels the strained film's.", "bare_work_function_eV": 5.23}, "fit": "9 cells of Ru(0001) on 4 of RbLuS₂(0001), with [2-1-10] along [1-210], in 54.0 Å² and 102 atoms; the film is strained by −2.5% and −2.5% in the plane and +1.3% along its normal", "values": {"electron_barrier_eV": 3.01, "hole_barrier_eV": 0.22, "work_of_separation_J_per_m2": 0.48, "shortest_distance_across_A": 3.38, "interface_dipole_eV": 3.6}, "standard_errors": {"electron_barrier_eV": 0.2, "hole_barrier_eV": 0.2, "interface_dipole_eV": 0.2}, "definitions": {"electron_barrier_eV": "The substrate's conduction edge less the Fermi level.", "hole_barrier_eV": "The Fermi level less the substrate's valence edge.", "work_of_separation_J_per_m2": "The energy to part the interface into two relaxed slabs, with the film still strained.", "shortest_distance_across_A": "The shortest distance between an atom of the substrate and one of the film.", "interface_dipole_eV": "How far joining raises the film's levels against the substrate's, from where a common vacuum level puts them.", "standard_errors": "Rough allowances for tied endings, a field in a slab, charge in r²SCAN's bands or a semimetal's gap on the k-mesh. They aren't statistical, and leave out the method's own error."}, "search": ["the learned potential PET-MAD, with D3's dispersion, relaxed 32 placings, and has a work of separation of 0.61 J/m² for this one", "RbLuS₂(0001) is made neutral by a partly filled outer plane, and ends, before relaxing and in 2 cells of its face, in Rb, S₂ at 2.4 Å", "Ru ends, before relaxing and in one cell of its face, in Ru, Ru at 2.1 Å"], "other_endings": [], "bonding": "shortest distance across 3.38 Å (Ru–Rb, the film's atom first); contacts within 1.17 times their covalent radii and 0.7 Å of both atoms' shortest: Ru–Rb 9.3 per nm² at 3.38–4.07 Å", "structure": {"cell_A": [[-7.897, 0.0, 0.0], [3.949, -6.839, 0.0], [0.0, 0.0, 50.4]], "symbols": "Rb S S Lu Lu S S Rb Rb S S Lu Lu S S Rb Rb S S Lu Lu S S Rb Rb S S Lu Lu S S Rb Rb S S Lu Lu S S Rb Rb S S Lu Lu S S Rb Ru Ru Ru Ru Ru Ru Ru Ru Ru Ru Ru Ru Ru Ru Ru Ru Ru Ru Ru Ru Ru Ru Ru Ru Ru Ru Ru Ru Ru Ru Ru Ru Ru Ru Ru Ru Ru Ru Ru Ru Ru Ru Ru Ru Ru Ru Ru Ru Ru Ru Ru Ru Ru Ru", "substrate_atoms": 48, "positions_from_the_learned_potential_A": [[-2.0, -3.43, 7.1], [-3.96, -4.56, 9.18], [-1.98, -1.14, 9.17], [0.01, -2.28, 10.61], [-3.97, -2.29, 10.64], [-1.97, -3.42, 12.08], [-0.01, -0.0, 12.08], [-1.97, -1.14, 14.4], [-3.95, -4.56, 14.4], [-3.95, -2.28, 16.76], [0.0, -2.28, 16.76], [1.97, -3.42, 18.2], [-1.97, -3.42, 18.2], [-1.97, -1.14, 19.64], [-3.95, -4.56, 19.64], [-0.0, -2.28, 22.0], [-3.95, -2.28, 22.0], [-1.99, -3.42, 24.25], [-5.92, -3.41, 24.24], [-3.97, -4.56, 25.76], [-1.97, -1.13, 25.74], [-0.0, -2.28, 27.14], [-3.95, -2.27, 27.15], [-1.96, -3.42, 29.34], [-3.97, -0.01, 7.1], [-5.93, -1.14, 9.18], [-0.0, -4.56, 9.17], [1.98, -5.69, 10.61], [-2.0, -5.71, 10.64], [0.0, -6.84, 12.08], [1.96, -3.42, 12.08], [-0.0, -4.56, 14.4], [-5.92, -1.14, 14.4], [-1.97, -5.7, 16.76], [1.97, -5.7, 16.76], [-7.9, -0.0, 18.2], [-3.95, -0.0, 18.2], [-0.0, -4.56, 19.64], [-5.92, -1.14, 19.64], [1.97, -5.7, 22.0], [-1.97, -5.7, 22.0], [-3.96, -0.0, 24.24], [-3.95, -6.83, 24.25], [-5.94, -1.15, 25.76], [0.01, -4.55, 25.74], [1.97, -5.7, 27.15], [-1.98, -5.69, 27.14], [-0.03, -6.82, 29.34], [-4.55, -2.03, 43.3], [-3.24, -1.27, 41.21], [-4.55, -2.03, 39.04], [-3.24, -1.27, 36.9], [-4.56, -2.03, 34.74], [-3.24, -1.27, 32.64], [0.71, -2.03, 43.3], [-5.87, -1.27, 41.21], [0.71, -2.03, 39.04], [-5.87, -1.27, 36.9], [0.71, -2.02, 34.73], [-5.86, -1.27, 32.63], [-1.92, -2.03, 43.3], [-0.61, -1.27, 41.21], [-1.92, -2.03, 39.04], [-0.6, -1.27, 36.9], [-1.92, -2.02, 34.74], [-0.61, -1.27, 32.63], [-1.92, -6.59, 43.3], [-0.61, -5.83, 41.21], [-1.92, -6.59, 39.04], [-0.61, -5.83, 36.9], [-1.92, -6.59, 34.74], [-0.61, -5.82, 32.64], [3.34, -6.59, 43.3], [-3.24, -5.83, 41.21], [3.34, -6.59, 39.04], [-3.24, -5.83, 36.9], [3.34, -6.59, 34.73], [-3.23, -5.82, 32.63], [0.71, -6.59, 43.3], [2.03, -5.83, 41.21], [0.71, -6.59, 39.04], [2.03, -5.82, 36.9], [0.71, -6.58, 34.75], [2.02, -5.83, 32.63], [-3.24, -4.31, 43.3], [-1.92, -3.55, 41.21], [-3.24, -4.31, 39.04], [-1.92, -3.55, 36.9], [-3.24, -4.31, 34.74], [-1.92, -3.55, 32.66], [2.03, -4.31, 43.3], [-4.55, -3.55, 41.21], [2.03, -4.31, 39.04], [-4.56, -3.55, 36.9], [2.03, -4.3, 34.73], [-4.55, -3.54, 32.63], [-0.6, -4.31, 43.3], [0.71, -3.55, 41.21], [-0.61, -4.31, 39.04], [0.71, -3.54, 36.9], [-0.6, -4.31, 34.74], [0.71, -3.55, 32.63]], "relaxed_positions_A": [[-2.0, -3.43, 7.1], [-3.96, -4.56, 9.18], [-1.98, -1.14, 9.17], [0.01, -2.28, 10.61], [-3.97, -2.29, 10.64], [-1.97, -3.42, 12.08], [-0.01, -0.0, 12.08], [-1.97, -1.14, 14.4], [-3.95, -4.56, 14.4], [-3.95, -2.28, 16.76], [0.0, -2.28, 16.76], [1.97, -3.42, 18.2], [-1.97, -3.42, 18.2], [-1.97, -1.14, 19.64], [-3.95, -4.56, 19.64], [0.0, -2.28, 22.0], [-3.95, -2.28, 22.0], [-1.98, -3.42, 24.32], [-5.92, -3.42, 24.31], [-3.97, -4.57, 25.79], [-1.96, -1.13, 25.77], [-0.01, -2.28, 27.17], [-3.96, -2.28, 27.17], [-1.98, -3.42, 29.36], [-3.97, -0.01, 7.1], [-5.93, -1.14, 9.18], [-0.0, -4.56, 9.17], [1.98, -5.69, 10.61], [-2.0, -5.71, 10.64], [0.0, -6.84, 12.08], [1.96, -3.42, 12.08], [0.0, -4.56, 14.4], [-5.92, -1.14, 14.4], [-1.97, -5.7, 16.76], [1.97, -5.7, 16.76], [-7.9, 0.0, 18.2], [-3.95, 0.0, 18.2], [0.0, -4.56, 19.64], [-5.92, -1.14, 19.64], [1.97, -5.7, 22.0], [-1.97, -5.7, 22.0], [-3.95, -0.01, 24.32], [-3.94, -6.84, 24.31], [-5.94, -1.15, 25.79], [0.01, -4.55, 25.77], [1.96, -5.7, 27.17], [-1.98, -5.7, 27.17], [-0.02, -6.84, 29.35], [-4.54, -2.03, 43.39], [-3.23, -1.27, 41.31], [-4.54, -2.03, 39.14], [-3.24, -1.26, 36.95], [-4.55, -2.03, 34.81], [-3.24, -1.27, 32.73], [0.72, -2.03, 43.39], [-5.86, -1.27, 41.31], [0.72, -2.03, 39.14], [-5.88, -1.26, 36.95], [0.71, -2.02, 34.81], [-5.87, -1.26, 32.72], [-1.91, -2.03, 43.39], [-0.59, -1.27, 41.31], [-1.91, -2.03, 39.14], [-0.61, -1.26, 36.95], [-1.92, -2.02, 34.81], [-0.61, -1.26, 32.72], [-1.91, -6.59, 43.39], [-0.59, -5.83, 41.31], [-1.91, -6.59, 39.14], [-0.61, -5.82, 36.95], [-1.92, -6.59, 34.81], [-0.61, -5.82, 32.73], [3.36, -6.59, 43.39], [-3.23, -5.83, 41.31], [3.36, -6.59, 39.14], [-3.24, -5.82, 36.95], [3.35, -6.58, 34.81], [-3.24, -5.82, 32.72], [0.72, -6.59, 43.39], [2.04, -5.83, 41.31], [0.72, -6.59, 39.14], [2.02, -5.82, 36.95], [0.72, -6.58, 34.81], [2.02, -5.82, 32.72], [-3.22, -4.31, 43.39], [-1.91, -3.55, 41.31], [-3.23, -4.31, 39.14], [-1.93, -3.54, 36.95], [-3.24, -4.31, 34.81], [-1.92, -3.54, 32.74], [2.04, -4.31, 43.39], [-4.54, -3.55, 41.31], [2.04, -4.31, 39.14], [-4.56, -3.54, 36.95], [2.03, -4.3, 34.8], [-4.55, -3.54, 32.72], [-0.59, -4.31, 43.39], [0.72, -3.55, 41.31], [-0.59, -4.31, 39.14], [0.71, -3.54, 36.95], [-0.6, -4.3, 34.81], [0.71, -3.54, 32.72]], "largest_force_eV_per_A": 0.016}, "notes_on_the_results": {"warnings": ["Alone, the slab of RbLuS₂ has states deep in its gap, as a face that isn't fully reconstructed does. Its bare levels, the dipole and the work may therefore be far from a real surface's, and so may the line-up where the crystals hardly bond.", "The Fermi level has reached r²SCAN's own valence band, whose carriers hold it back, so the barriers are less sure. The edges are read just behind the relaxed atoms."]}, "run_times": ["structure search with the learned potential PET-MAD and D3 (102 atoms): 129 s on 16 vCPUs (AMD EPYC).", "r²SCAN+rVV10 potentials and edges of a bulk crystal in our DFT code (4 atoms): 9 s on 16 vCPUs (AMD EPYC).", "HSE06 band edges of a bulk crystal in our DFT code (4 atoms): 22 s on 16 vCPUs (AMD EPYC).", "r²SCAN+rVV10 relaxation of a slab in our DFT code, 2 runs (48 to 102 atoms): 54 to 923 s each on 16 vCPUs (AMD EPYC).", "r²SCAN+rVV10 single point of a slab in our DFT code (102 atoms): 1,116 s on 60 vCPUs (Intel Xeon).", "r²SCAN+rVV10 single point of a slab in our DFT code (48 atoms): 132 s on 16 vCPUs (AMD EPYC).", "r²SCAN+rVV10 relaxation of a slab in our DFT code (54 atoms): 56 s on 16 vCPUs (AMD EPYC).", "r²SCAN+rVV10 single point of a slab in our DFT code (54 atoms): 76 s on 16 vCPUs (AMD EPYC)."]}